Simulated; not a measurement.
{"material": "I4/mmm Sr₂ZnN₂(001) on Fm-3m MgS(100)", "family": "junctions of semiconductors and insulators", "design": {"substrate": "MgS", "film": "Sr2ZnN2", "fit": 1}, "method": "One abrupt interface between two stoichiometric slabs in vacuum, at 0 K, with the film strained to the substrate. Indices are on the axes of each space group's standard setting. Each crystal was relaxed beforehand in r²SCAN+rVV10 in VASP. The learned potential PET-MAD ranked its faces and endings, and with D3 chose the arrangement, and but for magnetic metals and some other magnets set the film's thinning and inner displacements and each slab's far face, which DFT holds as they are. r²SCAN+rVV10 in our DFT code (PAW, 480 eV, dipole correction) relaxed up to 6 Å on each side of the interface, and the same atoms of each slab alone, for up to three pairs of endings. The values are those of the pair with the highest work of separation less the cost of its two cuts, which is the potential's less what the bare slabs gain in DFT. Band edges are those of the unstrained bulk crystals in HSE06, plus any spin–orbit shift from r²SCAN in VASP, lined up by the atoms' potentials in each slab's middle, and followed to the interface along any field there.", "check_against_measurements": {"summary": "The valence offsets were compared with published measurements on 103 pairs, whatever face was measured, and the conduction offsets on 40, many of them derived from measured gaps. They were 0.91 and 0.93 eV off (root mean square). Half of the valence offsets were within 0.38 eV, but 19 missed by over 1 eV, and the worst by 3.9 eV. Sorted afterwards, those with a face that is said to be made neutral by a partly filled plane, or with a warning of a field, did no better than predicting no change, and those with a gap of over 6 eV were about 1.2 eV off. The work and the dipole are unchecked. About a fifth of the library was added after this comparison: most of its magnets, ordered alloys and semimetals, every crystal of over 24 atoms, and those with Pr, Nd or a noble gas.", "properties": {"valence offset": {"bar": "missed, with a mean error in a change of 0.92 eV, against a bar of 0.35 and 1.76 for predicting no change", "least_change_taken_as_resolved": "0.95 eV"}, "conduction offset": {"bar": "missed, with a mean error in a change of 0.70 eV, against a bar of 0.35 and 1.42 for predicting no change", "least_change_taken_as_resolved": "0.95 eV"}}}, "known_limit": "Our DFT code often warns that a k-mesh, which is shifted off Γ, lacks the crystal's symmetry. For 107 bulk crystals with that warning, the HSE06 gaps were within 0.1 eV of VASP's. Its effect on the slabs is untested.", "warnings": ["Nothing tests how far the two crystals would react in time, or whether this interface could be grown. Other faces, endings or oxygen contents can give very different values."], "caution": "Some of these results are doubtful; see the notes after them.", "substrate": {"formula": "MgS", "space_group": "Fm-3m", "lattice_lengths_A": [5.18, 5.18, 5.18], "face": "(100)", "cells_in_the_ending": 1, "outer_planes_before_relaxing": "MgS, MgS at 2.6 Å", "on_the_relaxed_bare_face": "each element's outermost atom lies at a depth of 0.0 Å for S and 0.2 Å for Mg", "hse06_gap_eV": 3.83, "r2scan_rvv10_gap_without_spin_orbit_coupling_eV": 3.46, "spin_orbit_coupling_included": false, "bare_ionisation_energy_eV": 6.0, "bare_electron_affinity_eV": 2.17}, "film": {"formula": "Sr2ZnN2", "space_group": "I4/mmm", "lattice_lengths_A": [3.841, 3.841, 12.784], "face": "(001)", "cells_in_the_ending": 1, "outer_planes_before_relaxing": "SrN, Zn at 2.0 Å", "on_the_relaxed_bare_face": "each element's outermost atom lies at a depth of 0.0 Å for Sr, 0.3 Å for N and 2.2 Å for Zn", "note": "The lattice lengths are the unstrained crystal's, and the bare levels the strained film's.", "hse06_gap_eV": 1.62, "r2scan_rvv10_gap_without_spin_orbit_coupling_eV": 1.08, "spin_orbit_coupling_included": true, "bare_ionisation_energy_eV": 2.15, "bare_electron_affinity_eV": 0.53}, "fit": "1 cell of Sr₂ZnN₂(001) on 1 of MgS(100), with [100] along [011], in 13.4 Å² and 34 atoms; the film is strained by −4.6% and −4.6% in the plane and +2.6% along its normal", "values": {"valence_offset_eV": 1.17, "conduction_offset_eV": -1.04, "work_of_separation_J_per_m2": 0.98, "shortest_distance_across_A": 2.65, "interface_dipole_eV": -2.68, "alignment": "straddling (type I), with the lower conduction edge in Sr₂ZnN₂ and the higher valence edge in Sr₂ZnN₂"}, "standard_errors": {}, "definitions": {"valence_offset_eV": "The film's valence edge less the substrate's.", "conduction_offset_eV": "The film's conduction edge less the substrate's.", "work_of_separation_J_per_m2": "The energy to part the interface into two relaxed slabs, with the film still strained.", "shortest_distance_across_A": "The shortest distance between an atom of the substrate and one of the film.", "interface_dipole_eV": "How far joining raises the film's levels against the substrate's, from where a common vacuum level puts them."}, "search": ["the learned potential PET-MAD, with D3's dispersion, relaxed 32 placings, and has a work of separation of 1.02 J/m² for this one", "MgS ends, before relaxing and in one cell of its face, in MgS, MgS at 2.6 Å", "Sr₂ZnN₂ ends, before relaxing and in one cell of its face, in SrN, Zn at 2.0 Å"], "other_endings": [], "bonding": "shortest distance across 2.65 Å (N–Mg, the film's atom first); contacts within 1.17 times their covalent radii and 0.7 Å of both atoms' shortest: Sr–S 7.5 per nm² at 2.76 Å", "structure": {"cell_A": [[3.663, 0.0, 0.0], [0.0, 3.663, 0.0], [0.0, 0.0, 56.0]], "symbols": "Mg S Mg S Mg S Mg S Mg S Mg S Mg S Sr N Zn N Sr Sr N Zn N Sr Sr N Zn N Sr Sr N Zn N Sr", "substrate_atoms": 14, "positions_from_the_learned_potential_A": [[3.66, 3.66, 7.17], [1.83, 1.83, 6.99], [1.83, 1.83, 9.6], [3.66, 3.66, 9.68], [0.0, 0.0, 12.25], [1.83, 1.83, 12.25], [1.83, 1.83, 14.84], [3.66, 0.0, 14.84], [0.0, 0.0, 17.43], [1.83, 1.83, 17.43], [1.83, 1.84, 19.97], [0.0, 0.0, 20.04], [3.66, 0.01, 22.75], [1.83, 1.84, 22.52], [3.64, 0.02, 49.01], [1.81, 1.85, 48.63], [1.81, 1.85, 46.81], [1.8, 1.85, 44.99], [3.63, 0.01, 44.76], [1.81, 1.85, 42.36], [3.64, 0.01, 42.11], [3.64, 0.01, 40.29], [3.64, 0.01, 38.46], [1.81, 1.85, 38.21], [3.64, 0.02, 35.81], [1.81, 1.85, 35.56], [1.81, 1.85, 33.73], [1.81, 1.85, 31.91], [3.64, 0.01, 31.66], [1.81, 1.85, 29.28], [3.64, 0.02, 29.01], [3.65, 0.01, 27.2], [0.0, 0.01, 25.37], [1.83, 1.84, 25.27]], "relaxed_positions_A": [[3.66, 3.66, 7.17], [1.83, 1.83, 6.99], [1.83, 1.83, 9.6], [3.66, 3.66, 9.68], [0.0, 0.0, 12.25], [1.83, 1.83, 12.25], [1.83, 1.83, 14.84], [3.66, 0.0, 14.84], [0.0, 0.0, 17.43], [1.83, 1.83, 17.43], [1.83, 1.83, 19.98], [-0.0, 0.0, 20.04], [3.66, 0.01, 22.75], [1.83, 1.84, 22.53], [3.65, 0.01, 49.04], [1.82, 1.84, 48.65], [1.82, 1.84, 46.84], [1.81, 1.84, 45.01], [3.64, 0.01, 44.79], [1.82, 1.84, 42.39], [3.65, 0.01, 42.14], [3.65, 0.01, 40.31], [3.65, 0.01, 38.49], [1.82, 1.84, 38.24], [3.65, 0.01, 35.84], [1.82, 1.84, 35.59], [1.82, 1.84, 33.76], [1.82, 1.84, 31.93], [3.65, 0.01, 31.68], [1.82, 1.84, 29.31], [3.65, 0.01, 29.05], [3.65, 0.01, 27.22], [-0.01, 0.01, 25.4], [1.82, 1.84, 25.29]], "largest_force_eV_per_A": 0.026}, "notes_on_the_results": {"warnings": ["In the slab of Sr₂ZnN₂, the elements' potentials have shifted from the bulk's by amounts that differ by 0.43 eV, and their mean places its edges.", "Alone, the slab of Sr₂ZnN₂ has states deep in its gap, as a face that isn't fully reconstructed does. Its bare levels, the dipole and the work may therefore be far from a real surface's, and so may the line-up where the crystals hardly bond."]}, "run_times": ["structure search with the learned potential PET-MAD and D3 (34 atoms): 93 s on 16 vCPUs (AMD EPYC).", "r²SCAN+rVV10 potentials and edges of a bulk crystal in our DFT code, 2 runs (2 to 5 atoms): 3 to 4 s each on 16 vCPUs (AMD EPYC).", "HSE06 band edges of a bulk crystal in our DFT code, 2 runs (2 to 5 atoms): 4 to 6 s each on 16 vCPUs (AMD EPYC).", "r²SCAN+rVV10 relaxation of a slab in our DFT code, 2 runs (20 to 34 atoms): 84 to 161 s each on 16 vCPUs (Intel Xeon).", "r²SCAN+rVV10 single point of a slab in our DFT code, 2 runs (20 to 34 atoms): 41 to 490 s each on 16 vCPUs (Intel Xeon).", "r²SCAN+rVV10 relaxation of a slab in our DFT code (14 atoms): 26 s on 16 vCPUs (AMD EPYC).", "r²SCAN+rVV10 single point of a slab in our DFT code (14 atoms): 11 s on 16 vCPUs (AMD EPYC)."]}